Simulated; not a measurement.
{"property": "local vibrational modes of a defect", "host": "monoclinic HfO₂", "formula": "HfO2", "defect": "Si on a site of Hf paired with Si on a site of Hf", "symbol": "Si_Hf–Si_Hf", "charge": "0", "space_group_of_the_host": "P2_1/c", "series": ["Local modes of Si on a site of Hf paired with another defect, in monoclinic HfO₂", "Local modes of Si_Hf–Si_Hf in monoclinic HfO₂, by charge", "Local modes of Si_Hf–Si_Hf(0) across hosts"], "method": "Every value is calculated by DFT, and not measured, in the plane-wave PAW program VASP 6.6.1, and is in the meta-GGA r²SCAN unless it's under another method's name. The cell has 96 sites, on the lattice of r²SCAN in our DFT code, with one mean-value k-point, a cutoff of 500 eV and the PAW files Hf_sv_GW, O_GW_new and Si. Each run began with a rough one in PBEsol. The form and spin that it starts from were the lowest at this charge in HSE06, in a search of many sites, shapes and spins in our DFT code, on an earlier build, in which this charge is stable for some Fermi levels. That leaves out states whose carrier spreads into the host's bands. Such a search misses a lower form in about 4% of cases. r²SCAN relaxed that start, and moved each light atom (Si#1 and Si#2) by ±0.02 Å along three axes. The other force constants began as the perfect supercell's in r²SCAN, with guessed springs for new bonds. Those that a local mode needs were then calculated, by further moves along it, until at least 95% of it lay along calculated moves. That analysis is by our own code. To compare methods, the screened hybrid HSE06 and the GGAs PBEsol and RPBE were each set to relax the defect in that cell, and to move it there along the highest of those modes, up to three (only the highest of a degenerate set), allowing for a small change in their shape. All keep that one lattice. Each method's own would change its values. There is no dispersion term, spin–orbit coupling, temperature or zero-point expansion of the lattice.", "lab_check": "For modes of heavier atoms, r²SCAN passed a check against 45 measured lines in semiconductors, with none in an oxide. It found no mode for one. Its harmonic values of the rest were 2.0% off on average and 9% at worst, and its changes between defects in one host were 8% off, with the right sign in 269 of the 270 that were over 3%. HSE06 was about 2% off, and PBEsol and RPBE 3 to 4% too low. Over both H and heavier atoms, 45 isotope shifts were 4.6% off. Most of the measured lines were read in abstracts, reviews and tables, and no mode in a gap of the host's bands was among them.", "known_error": "In 95 defects in oxides, nitrides and other crystals with wide gaps, a cell of about twice this size changed local modes by 0.5% on average and 2.6% at most, but for one that relaxed otherwise. A 2×2×2 k-mesh changed those of about 120 defects by 0.2% on average and 3% at most. Harder PAW files at 950 eV changed 115 defects' modes by 0.5% on average and 7% at most. Moving every atom changed three defects' by at most 0.2%. A mode near a band's edge can count as local in one cell and not in another, and one can be missed if it's weakly localised, above all in a gap, or if it lies mostly on a displaced neighbour. Under 1,000 cm⁻¹ HSE06's values, which come from its forces, are now and then rough. ", "definitions": "A local mode here lies outside the perfect crystal's phonon bands (over 1% above their top, or in a gap and 2.5% clear of them), and has at least 30% of its kinetic energy on the light atoms and their neighbours. The defect's other atoms may have modes of their own, which are given apart, and only where they were calculated and lie over 2% above the bands. The point group is that of the atoms within about 3 Å of the defect, to 0.05 Å. Modes that it makes degenerate are given as one, at their mean, since the cell's shape and its k-points can split them, and can lower the point group too. Wavenumbers are harmonic unless they're called anharmonic, and are for each element's commonest isotope. Whether a mode shows in infrared absorption or Raman scattering isn't calculated. A light atom's force constants and own wavenumbers are with every other atom held, along its three principal axes, and aren't lines of a spectrum. Its quartiles are those of the wavenumbers among which its kinetic energy along that axis is shared once all atoms move. Inside the host's bands these are rough, since they rest mostly on the perfect crystal's force constants, and are no sharp lines. A small v is a vacancy.", "structure_in_r²SCAN": {"shape": "One Si lies 0.53 Å from a 7-fold site of Hf, with 4 O at 1.65 to 1.71 Å. One Si lies on a 7-fold site of Hf, with 5 O at 1.72 to 1.89 Å. Those two atoms are 4.16 Å apart. Of the host's other atoms, these have drawn apart: Hf–O from 2.24 to 2.94 Å.", "point_group": "C1", "atoms_Å": {"Si#1": "0.000 0.000 0.000", "Si#2": "-0.741 -3.029 2.761", "O#3": "1.282 -1.003 0.254", "O#4": "0.571 1.355 -0.765", "O#5": "-1.083 -0.946 -0.858", "O#6": "0.082 0.551 1.621", "O#7": "0.072 -4.265 1.892", "O#8": "-1.646 -2.035 1.642", "O#9": "-0.192 -3.558 4.371", "O#10": "0.651 -1.899 2.897", "O#11": "-2.258 -3.984 3.368"}, "largest_force_left_eV/Å": 0.006}, "electrons_in_r²SCAN": {"net_spin_μB": 0, "least_gap_within_one_spin_at_the_k_point_eV": 4.71, "energies_of_other_net_spins_above_it_unrelaxed_eV": {"2 μB": 4.77}}, "top_of_the_host's_phonon_bands_in_r²SCAN": "820 cm⁻¹, from the force constants of a perfect cell of 144 sites. Those lack the long-range field of the longest longitudinal optical waves, which may lie higher, or in a gap. Without that field a gap among the optical bands can also close, and a mode in it then isn't listed.", "local_modes": [{"r²SCAN_wavenumber_cm⁻¹": 938, "degeneracy": 1, "lies": "14% above the host's phonon bands", "motion": "It mainly stretches O#3–Si#1.", "shares_of_its_kinetic_energy": {"O#3": 0.74, "Si#1": 0.16, "O#6": 0.04}, "moves_for_a_longest_of_1": {"Si#1": "-0.26 0.20 -0.11", "O#3": "0.74 -0.67 -0.01", "O#4": "0.01 0.04 -0.03", "O#6": "-0.06 0.13 0.20"}, "changes_of_bonds_with_those_moves": {"Si#1–O#3": 1.33, "Si#1–O#6": 0.27}, "isotopes_in_r²SCAN": [{"change": "³⁰Si in place of ²⁸Si at Si#1 and Si#2", "wavenumber_cm⁻¹": 934, "shift_cm⁻¹": -4.8}, {"change": "¹⁸O in place of ¹⁶O at O#3", "wavenumber_cm⁻¹": 900, "shift_cm⁻¹": -38.9}], "by_method_cm⁻¹": {"r²SCAN": 938, "HSE06": 938, "PBEsol": 897, "RPBE": 911}, "methods'_range_as_%_of_their_mean": 4.5}, {"r²SCAN_wavenumber_cm⁻¹": 867, "degeneracy": 1, "lies": "6% above the host's phonon bands, but so near them that the longest longitudinal optical waves, which the cell lacks, may reach it", "motion": "It mainly stretches O#4–Si#1.", "shares_of_its_kinetic_energy": {"O#4": 0.51, "Si#1": 0.29, "O#5": 0.03, "O#6": 0.03}, "moves_for_a_longest_of_1": {"Si#1": "-0.22 -0.52 0.09", "Si#2": "-0.02 0.05 -0.03", "O#4": "0.30 0.79 -0.54", "O#5": "0.16 0.15 0.09", "O#6": "-0.03 0.11 0.21", "O#7": "0.03 -0.06 -0.02", "O#8": "0.01 -0.03 0.06"}, "changes_of_bonds_with_those_moves": {"Si#1–O#3": -0.13, "Si#1–O#4": 1.54, "Si#1–O#5": -0.63, "Si#1–O#6": 0.32, "Si#2–O#8": -0.12}, "isotopes_in_r²SCAN": [{"change": "³⁰Si in place of ²⁸Si at Si#1 and Si#2", "wavenumber_cm⁻¹": 859, "shift_cm⁻¹": -8.3}, {"change": "¹⁸O in place of ¹⁶O at O#4", "wavenumber_cm⁻¹": 846, "shift_cm⁻¹": -21.0}], "by_method_cm⁻¹": {"r²SCAN": 867, "HSE06": 873, "PBEsol": 834, "RPBE": 847}, "methods'_range_as_%_of_their_mean": 4.6}], "light_atoms_in_r²SCAN": [{"atom": "Si#1", "neighbours_Å": {"O#3": 1.648, "O#4": 1.658, "O#5": 1.674, "O#6": 1.714}, "principal_axes": [{"axis": "0.73 0.28 0.63", "force_constant_eV/Å²": 40.6, "own_wavenumber_cm⁻¹": 628, "quartiles_cm⁻¹": [360, 610, 800]}, {"axis": "-0.08 0.94 -0.33", "force_constant_eV/Å²": 39.0, "own_wavenumber_cm⁻¹": 616, "quartiles_cm⁻¹": [360, 520, 870]}, {"axis": "0.68 -0.20 -0.71", "force_constant_eV/Å²": 26.6, "own_wavenumber_cm⁻¹": 509, "quartiles_cm⁻¹": [270, 430, 660]}]}, {"atom": "Si#2", "neighbours_Å": {"O#7": 1.716, "O#8": 1.749, "O#9": 1.782, "O#10": 1.797, "O#11": 1.893}, "principal_axes": [{"axis": "0.51 -0.52 0.68", "force_constant_eV/Å²": 29.5, "own_wavenumber_cm⁻¹": 536, "quartiles_cm⁻¹": [380, 530, 630]}, {"axis": "-0.20 0.70 0.68", "force_constant_eV/Å²": 24.9, "own_wavenumber_cm⁻¹": 492, "quartiles_cm⁻¹": [290, 450, 600]}, {"axis": "0.84 0.49 -0.26", "force_constant_eV/Å²": 17.6, "own_wavenumber_cm⁻¹": 413, "quartiles_cm⁻¹": [330, 380, 470]}]}], "bonds_by_method_Å": {"mean from Si#1 to O#3, O#4 and O#5": {"r²SCAN": 1.66, "HSE06": 1.657, "PBEsol": 1.676, "RPBE": 1.675}, "mean from Si#2 to O#7, O#8 and O#9": {"r²SCAN": 1.749, "HSE06": 1.744, "PBEsol": 1.765, "RPBE": 1.77}}, "host_crystal": {"primitive_cell_Å": ["5.1136 0.0000 -0.0068", "0.0000 5.1816 0.0000", "-0.8647 0.0000 5.2237"], "supercell_matrices": {"96 sites": [[0, 0, -2], [2, 0, 1], [-1, -2, 0]]}}, "run_times": ["r²SCAN relaxation, force constants and local modes, in VASP, in the small cell (96 atoms): 5,343 s on 32 vCPUs (Intel Xeon).", "HSE06 relaxation and displacements, in VASP, in the small cell (96 atoms): 5,410 s on 32 vCPUs (Intel Xeon).", "PBEsol relaxation and displacements, in VASP, in the small cell (96 atoms): 1,232 s on 16 vCPUs (Intel Xeon).", "RPBE relaxation and displacements, in VASP, in the small cell (96 atoms): 1,795 s on 16 vCPUs (AMD EPYC).", "r²SCAN single point at another spin, in VASP, in the small cell (96 atoms): 282 s on 32 vCPUs (AMD EPYC)."]}